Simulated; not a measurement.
{"formula": "LaOF", "space_group": "P4/nmm", "property": "Bader charges", "method": {"name": "r²SCAN, with Bader's analysis of the density", "program": "our DFT code", "known_error": "In our tests on over 100 crystals, our DFT code's and VASP's mean charges of an element differed by 0.01 e in the median, and by about 0.3 e at most, in perchlorates, where our DFT code's match a calculation with all the electrons."}, "notes": ["A Bader charge is not an oxidation state: in a salt it's usually smaller, and in an alloy it also counts how the atoms share the space.", "Our own script averages the atoms' charges, and gives any maximum of the density on a bond between two like atoms of a non-metal or metalloid to those atoms.", "The remaining notes are on the crystal's structure and ground state.", "The gap in r²SCAN is typically 20 to 30% too narrow, by our tests."], "values": {"mean_charges_e": {"La": 2.2, "O": -1.36, "F": -0.84}, "mean_basin_volumes_Å3": {"La": 18.6, "O": 14.9, "F": 14.9}}, "structure": {"origin_choice": 2, "cell": {"a": 4.077, "c": 5.826}, "sites": [["La", "2c", 0.25, 0.25, 0.2156], ["O", "2a", 0.75, 0.25, 0], ["F", "2b", 0.75, 0.25, 0.5]], "relaxed_in": "r²SCAN", "starting_structure": "a guess, made by putting other elements into another crystal's structure, and relaxing or resizing it with learned potentials"}, "ground_state": {"method": "r²SCAN", "program": "our DFT code", "energy_above_hull_meV_per_atom": 0, "magnetic_order": "none"}, "notes_on_the_results": {"notes": ["The remaining notes are on the crystal's structure and ground state.", "The crystal's relaxation began in space group P2_1/c with 12 atoms in the primitive cell, and ended within 0.03 Å of the higher symmetry of space group P4/nmm."]}, "run_times": {"this_property": ["Our DFT code, r²SCAN single point with Bader charges (6 atoms, 392 k-points): 5 s on 4 vCPUs (AMD EPYC)."]}}